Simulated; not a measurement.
{"formula": "CaPdO3", "space_group": "P2_1/m", "property": "effective masses", "method": {"name": "r²SCAN without spin–orbit coupling or phonons, as the bare bands' conductivity masses, averaged over each edge's carriers at 300 K", "program": "The DFT code and BoltzTraP2 26.3.1"}, "notes": ["A carrier's mass is the harmonic mean over directions.", "The distance to the next band is the least at one k-point, among the states within 0.1 eV of the edge.", "Values are capped at 50 mₑ. A heavier mass is only rough, and the interpolation's noise can make it far too light.", "Coordinates of k are in the reciprocal axes of the conventional cell."], "caution": "Some of these results are doubtful; see the notes after them.", "structure": {"cell": {"a": 8.906, "b": 3.127, "c": 12.464, "beta": 102.61}, "sites": [["Ca", "2e", 0.0083, 0.25, 0.3498], ["Ca", "2e", 0.3337, 0.25, 0.0573], ["Ca", "2e", 0.3921, 0.25, 0.3387], ["Pd", "2e", 0.0045, 0.25, 0.8948], ["Pd", "2e", 0.3569, 0.25, 0.8062], ["Pd", "2e", 0.7325, 0.25, 0.4583], ["O", "2e", 0.1235, 0.25, 0.78], ["O", "2e", 0.1183, 0.25, 0.1776], ["O", "2e", 0.1235, 0.25, 0.5453], ["O", "2e", 0.4107, 0.25, 0.5408], ["O", "2e", 0.5835, 0.25, 0.8089], ["O", "2e", 0.6066, 0.25, 0.0849], ["O", "2e", 0.6551, 0.25, 0.2947], ["O", "2e", 0.7871, 0.25, 0.6208], ["O", "2e", 0.8795, 0.25, 0.0148]], "relaxed_in": "r²SCAN", "starting_structure": "a guess, made by putting other elements into another crystal's structure, and relaxing or resizing it with learned potentials"}, "values": {"electron_mass_mₑ": 2.7, "electron_masses_by_direction_mₑ": {"along b": 1.7, "at 8° from the normal to the ab plane": 3.0, "at 8° from a": 5.5}, "electron_density_of_states_mass_mₑ": 5.3, "effective_density_of_conduction_states_at_300_K_per_cm3": 3.1e+20, "conduction_bottom_at": "near k = (0.06, 0.37, −0.28)", "distance_to_the_next_conduction_band_eV": 0.01, "hole_mass_mₑ": 1.7, "hole_masses_by_direction_mₑ": {"along b": 1.1, "along a": 1.3, "normal to the ab plane": "over 50"}, "hole_density_of_states_mass_mₑ": 2.4, "effective_density_of_valence_states_at_300_K_per_cm3": 9.1e+19, "valence_top_at": "zone-boundary point k = (0, 0, 0.5)", "distance_to_the_next_valence_band_eV": 0.12}, "ground_state": {"method": "r²SCAN", "program": "dft", "energy_above_hull_meV_per_atom": 0, "magnetic_order": "none"}, "notes_on_the_results": {"notes": ["Holes, whose edge lies at the zone-boundary point k = (0, 0, 0.5): 1.08 mₑ along b, 1.27 along a and 480 normal to the ab plane, with a harmonic mean of 1.75. Their density-of-states mass, with all bands and valleys, is 2.37 mₑ. At the edge's own wavevector, the next band lies 0.17 eV lower. Among the states within 0.1 eV of the edge, that vertical distance falls to about 0.12 eV.", "HSE06 puts the valence top at Γ, so the holes' masses may differ from these.", "The gap of these bands, 0.77 eV, is well under HSE06's with spin–orbit coupling, 1.77, so their edges may be other states than the real ones, or have other shapes.", "The remaining notes are on the crystal's structure and ground state.", "An estimate puts this formula's other structure higher. It rests on a stored DFT result in the DFT code's r²SCAN+rVV10, shifted by a fit to the scale of the DFT code's r²SCAN. Only the shift depends on a structure that a learned potential relaxed.", "In our tests on compounds of Rh, Ir, Pd, Pt or Au with oxygen or a halogen, so narrow a gap in r²SCAN was typically 45 to 65% narrower than HSE06's, which may itself be too wide."], "on_the_method": {"known_error": "These bands' gap is far from HSE06's, which our tests don't cover, and a light band's mass can then be off by a factor of two or more."}}, "run_times": {"this_property": ["r²SCAN single point with band energies, 6 runs (30 atoms, 72 k-points): from 9 s (bands at 1 k-point) to 67 s (bands at 320 k-points) on 16 vCPUs (AMD EPYC), summing to 4.0 min.", "BoltzTraP2, band interpolation and Boltzmann transport (30 atoms, 8 bands, 549 irreducible k-points): 8 s on 4 vCPUs (Intel Xeon).", "Together these used 64 vCPU-minutes."]}}